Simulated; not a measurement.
{"property": "ideal tensile strength", "host": "GaSb", "host_structure": "zinc-blende", "load": "tension along [2 1 0]", "series": ["Ideal strengths of zinc-blende GaSb", "The ideal strength of zinc-blende crystals in tension along [2 1 0]"], "definition": "The crystal is stretched along [2 1 0], which is z, with its atoms and the other five stresses relaxed. The x axis is along [0 0 1]. The ideal strength is the first peak of the true stress against the engineering strain, along a path that keeps the cell's periodicity and the symmetry that the load leaves. It is an upper bound for a crystal with no defects, and real ones usually fail far below it.", "method": "r²SCAN, PBEsol and RPBE each relaxed the crystal and followed its own path, in VASP 6.6.1 (a patched build), in a cell of 2 atoms with 4,096 k-points and Gaussian smearing of 0.1 eV. All values are from plane waves to 600 eV and the PAW datasets Ga_h and Sb_d_GW. Stresses were corrected for the basis's Pulay stress. An optimiser of ours relaxed whatever the load's symmetry leaves free, until what was left should change the stress by about 1% or 0.02 GPa, though a point, even the peak, can be some 6% high where the crystal is about to give way. The highest point was then nudged, within that symmetry, and relaxed again more tightly. A fall of under 2% or 0.03 GPa isn't counted as a peak. The peak is the highest calculated point, so its strain can be off by half a step, and its stress can be about 2% low. HSE06 is a single point at r²SCAN's peak, on 125 k-points. Its stress is the slope of its energy along that path, with r²SCAN's change to the finer mesh added, so it only estimates its own peak. The runs had no spin, and at the highest stress a start from parallel moments found no lower state. r²SCAN's path was tested near its highest stress, and further back if it was unstable there. The test took the phonons by finite displacements (Phonopy), at the 4 wavevectors of a supercell of 8 atoms with 128 k-points, and long waves in every direction from the elastic constants under that stress. It misses instabilities at other wavevectors, and any that has healed by that strain. Wavevectors are in the conventional cell's reciprocal vectors. Gaps are those on the k-mesh. There is no spin–orbit coupling, zero-point motion or temperature.", "known_errors": "On the cases calculated so far, the main method missed its check against published measurements, most of them taken from abstracts or at second hand: the limit in tension should be at least the strength of the best whiskers, nanowires and sheets, and was 2.4 times that at the median of 31 axes. But it was over 10% below in 5, mostly fcc metals along [1 1 0], whose measurements are themselves doubtful. Over all, the order was right in 84% of the pairs whose measurements differ by over 30%. In a sample of cases, a finer k-mesh with less smearing moved most peaks by under 1%, but several metals' by up to 7%. Where a curve pauses, the mesh can also decide whether that pause counts as the first peak, and so change the value severalfold. Single points in a second code, our DFT code, on the same structures gave most peak stresses within 2%, and all over 1 GPa within 6%. Where PBEsol's peak was estimated in the same way as HSE06's, as a test, it missed that functional's own by 1% at the median, but by over 10% in a few cases.", "doubts": ["Some of these results are doubtful; see the notes after them."], "peak_stress_GPa": {"r2SCAN": 10.0, "PBEsol": 8.42, "RPBE": 8.09, "HSE06": 10.8}, "agreement": "The methods span 2.71 GPa, or 29% of their mean size.", "strain_at_the_peak_percent": {"r2SCAN": 22.5, "PBEsol": 18.9, "RPBE": 25.0}, "how_the_path_ends": {"r2SCAN, PBEsol and RPBE": "The stress passes through a smooth peak."}, "earlier_instability": "In r²SCAN no tested phonon or long wave is clearly unstable at a strain of 20.0%, where the stress is 99% of its highest.", "peak_stress_over_modulus_under_this_load_r2SCAN": 0.129, "unstrained_crystal": {"space_group": "F-43m (216)", "conventional_cell_to_which_the_indices_refer": {"r2SCAN": {"a_ang": 6.135}, "PBEsol": {"a_ang": 6.113}, "RPBE": {"a_ang": 6.283}}, "modulus_under_this_load_from_the_elastic_constants_r2SCAN_GPa": 78, "the_same_from_a_parabola_through_the_path's_first_three_points_r2SCAN_GPa": 80, "structure_r2SCAN": {"cell_ang": [[3.068, -2.744, 1.372], [3.068, 1.372, 2.744], [0.0, -1.372, 4.116]], "atoms_ang": ["Ga 0.000 0.000 0.000", "Sb 1.534 -0.686 2.058"]}}, "path_r2SCAN": {"columns": ["strain_percent", "stress_GPa", "energy_meV_per_atom", "volume_change_percent", "strain_along_x_percent", "strain_along_y_percent", "the_Ga–Sb_bond_that_stretches_most_ang", "gap_eV"], "rows": ["0.0 | 0.01 | 0.0 | 0.0 | 0.0 | 0.0 | 2.657 | 0.38", "1.0 | 0.79 | 0.7 | 0.5 | -0.4 | -0.1 | 2.665 | 0.31", "2.5 | 1.9 | 4.3 | 1.3 | -0.9 | -0.3 | 2.676 | 0.22", "5.0 | 3.66 | 16.7 | 2.5 | -1.8 | -0.6 | 2.698 | 0.15", "7.5 | 5.27 | 36.4 | 3.8 | -2.8 | -0.7 | 2.723 | 0.07", "10.0 | 6.69 | 62.4 | 5.1 | -3.8 | -0.8 | 2.751 | 0.0", "12.5 | 7.87 | 93.5 | 6.1 | -4.9 | -0.8 | 2.779 | 0.0", "15.0 | 8.78 | 128.7 | 7.3 | -6.0 | -0.7 | 2.809 | 0.0", "17.5 | 9.44 | 166.7 | 8.1 | -7.4 | -0.7 | 2.838 | 0.0", "20.0 | 9.91 | 206.3 | 8.7 | -8.9 | -0.5 | 2.868 | 0.0", "22.5 | 10.0 | 246.4 | 8.2 | -11.4 | -0.2 | 2.891 | 0.0", "25.0 | 9.94 | 285.5 | 7.4 | -14.0 | -0.1 | 2.915 | 0.0", "27.5 | 9.62 | 322.5 | 5.3 | -17.4 | 0.0 | 2.932 | 0.0"]}, "tests_of_stability_r2SCAN": {"columns": ["strain_percent", "lowest_phonon", "stiffness_of_the_softest_long_wave_GPa"], "rows": ["20.0 | 1.48 THz at q = (0, 1, 0) | 3.6"]}, "path_PBEsol_strain_percent_and_stress_GPa": "0.0 0.01; 1.0 0.71; 2.5 1.75; 5.0 3.37; 7.5 4.84; 10.0 6.14; 12.5 7.19; 15.0 7.97; 17.5 8.3; 18.9 8.42; 20.0 8.33; 21.2 8.14; 22.5 7.31", "path_RPBE_strain_percent_and_stress_GPa": "0.0 -0.03; 1.0 0.62; 2.5 1.52; 5.0 2.94; 7.5 4.17; 10.0 5.27; 12.5 6.17; 15.0 6.86; 17.5 7.4; 20.0 7.82; 22.5 8.09; 25.0 8.09; 27.5 7.96; 30.0 7.39", "at_the_highest_stress_r2SCAN": {"space_group": "C2 (5)", "stresses_xx_yy_zz_yz_xz_xy_GPa_tension_positive": [0.01, 0.01, 10.0, 0.0, 0.0, 0.0], "bonds_in_the_cell_with_their_lengths_unstrained_and_here_ang": ["2 Ga–Sb: 2.66 to 2.89", "2 Ga–Sb: 2.66 to 2.67"], "structure": {"cell_ang": [[2.717, -2.737, 1.758], [2.717, 1.369, 3.323], [0.0, -1.369, 5.08]], "atoms_ang": ["Ga 0.079 0.000 0.000", "Sb 1.279 -0.684 2.540"]}}, "gaps_there_on_HSE06's_mesh_eV": {"HSE06": 0.0, "r2SCAN": 0.0}, "notes_on_the_results": {"doubts": ["HSE06's estimate is rough, since on its coarser k-mesh the same estimate of r²SCAN's own stress is 20% off."]}, "run_times": ["r²SCAN relaxation of the crystal, in VASP (2 atoms): 235 s on 16 vCPUs (AMD EPYC).", "r²SCAN relaxations along the path, in VASP, 4 runs (2 atoms): 1,249 to 1,601 s each on 16 vCPUs (AMD EPYC, Intel Xeon).", "r²SCAN single point at the peak, and a trial of moments, in VASP (2 atoms): 1,271 s on 16 vCPUs (Intel Xeon).", "HSE06 single point at the peak, in VASP (2 atoms): 2,332 s on 32 vCPUs (AMD EPYC).", "r²SCAN single point at the peak, in VASP (2 atoms): 41 s on 16 vCPUs (AMD EPYC).", "r²SCAN phonons and stiffness of the unstrained crystal, in VASP (32 atoms): 6,868 s on 32 vCPUs (Intel Xeon).", "r²SCAN phonons and stiffness of the strained crystal, in VASP (8 atoms): 3,694 s on 32 vCPUs (Intel Xeon).", "PBEsol relaxation of the crystal, in VASP (2 atoms): 38 s on 16 vCPUs (AMD EPYC).", "PBEsol relaxations along the path, in VASP, 2 runs (2 atoms): 434 to 1,433 s each on 16 vCPUs (AMD EPYC).", "RPBE relaxation of the crystal, in VASP (2 atoms): 53 s on 16 vCPUs (AMD EPYC).", "RPBE relaxations along the path, in VASP, 2 runs (2 atoms): 634 to 1,403 s each on 16 vCPUs (AMD EPYC)."]}